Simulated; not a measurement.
{"series": "On surfaces of AlF₃, a metal atom takes 1 PMe₃", "what_changes": "the face or the site", "about": "These values are gathered from the members' own records, and the series may have further members that aren't given here. A pair of members is compared in the methods that have both. The methods disagree on it if two put it in opposite orders, each by more than any stated margin, and it's otherwise too close to tell if one is within that margin. Signs are counted likewise. A percentage is null where the mean size is within the margin. Agreement between methods doesn't show that they're right.", "quantities": [{"quantity": "the energy to take up the last ligand, in eV", "methods_and_checks": ["A model of a step in thermal atomic layer etching. Materials and reagents are varied systematically, so this pair needn't be a known or workable etch. Each value is the energy of its equation's right side less the left, so a large positive one is a very unfavourable step. What isn't in square brackets is a gas. Each gas is the one written molecule, though some would condense or form dimers, as those of Al and Ga do strongly. Plane-wave PAW DFT, with no zero-point terms. Learned potentials proposed the structures, r²SCAN+rVV10 converged them, and any other method is a single point on those. RPBE has no dispersion term, so can put a state that dispersion binds, as it does a large adsorbed molecule, far too high. This sort of step hasn't been checked against measurements on surfaces. With two or more ligands on the atom, one search alone can miss a far lower form. "], "members": [{"member": "amorphous AlF₃", "note": "[surface] + PMe₃ → [Al with 1 PMe₃]. With 1 PMe₃, 1 of the surface's own F has gone to a new site, and that state's energy includes this, on which the methods can differ much. PMe₃ is trimethylphosphine. By a learned potential, the surface with 1 PMe₃ on its Al atom is metastable by about 0.7 eV. Its own record lists a doubt.", "r²SCAN+rVV10": -1.41, "HSE06-D3(BJ)": -1.46, "rev-vdW-DF2": -1.24, "RPBE": -0.63, "ωB97M-V": -1.3}, {"member": "α-AlF₃(01-12) at its fivefold site", "note": "[surface] + PMe₃ → [Al with 1 PMe₃]. PMe₃ is trimethylphosphine.", "r²SCAN+rVV10": -2.17, "HSE06-D3(BJ)": -2.12, "rev-vdW-DF2": -1.91, "RPBE": -0.87, "ωB97M-V": -2.06}, {"member": "α-AlF₃(01-12) at its sixfold site", "note": "[surface] + PMe₃ → [Al with 1 PMe₃]. With 1 PMe₃, 1 of the surface's own F has gone to a new site, and that state's energy includes this, on which the methods can differ much. PMe₃ is trimethylphosphine. By a learned potential, the surface with 1 PMe₃ on its Al atom is metastable by about 0.5 eV.", "r²SCAN+rVV10": -1.83, "HSE06-D3(BJ)": -1.81, "rev-vdW-DF2": -1.62, "RPBE": -0.69, "ωB97M-V": -1.73}, {"member": "α-AlF₃(01-12) with one added AlF₃ unit", "note": "[surface] + PMe₃ → [Al with 1 PMe₃]. PMe₃ is trimethylphosphine. By a learned potential, the surface with 1 PMe₃ on its Al atom is metastable by about 1.0 eV.", "r²SCAN+rVV10": -1.11, "HSE06-D3(BJ)": -1.17, "rev-vdW-DF2": -1.1, "RPBE": -0.68, "ωB97M-V": -1.02}, {"member": "α-AlF₃(11-20)", "note": "[surface] + PMe₃ → [Al with 1 PMe₃]. PMe₃ is trimethylphosphine.", "r²SCAN+rVV10": -1.8, "HSE06-D3(BJ)": -1.79, "rev-vdW-DF2": -1.57, "RPBE": -0.74, "ωB97M-V": -1.7}], "agreement": {"margin": 0.03, "all methods but RPBE": {"on_each_member's_sign": {"agree": 5, "disagree": 0}, "on_each_pair's_order": {"agree": 9, "disagree": 0, "too_close_to_tell": 1}}, "all methods": {"on_each_member's_sign": {"agree": 5, "disagree": 0}, "on_each_pair's_order": {"agree": 7, "disagree": 2, "too_close_to_tell": 1}}, "HSE06-D3(BJ) against r²SCAN+rVV10": {"on_each_member's_sign": {"agree": 5, "disagree": 0}, "on_each_pair's_order": {"agree": 9, "disagree": 0, "too_close_to_tell": 1}, "mean_difference": -0.006, "mean_absolute_difference_as_percent_of_the_mean_size": 2.3, "mean_absolute_difference_in_changes_between_members_as_percent_of_their_mean_size": 11.4}, "rev-vdW-DF2 against r²SCAN+rVV10": {"on_each_member's_sign": {"agree": 5, "disagree": 0}, "on_each_pair's_order": {"agree": 9, "disagree": 0, "too_close_to_tell": 1}, "mean_difference": 0.176, "mean_absolute_difference_as_percent_of_the_mean_size": 10.6, "mean_absolute_difference_in_changes_between_members_as_percent_of_their_mean_size": 22.0}, "ωB97M-V against r²SCAN+rVV10": {"on_each_member's_sign": {"agree": 5, "disagree": 0}, "on_each_pair's_order": {"agree": 9, "disagree": 0, "too_close_to_tell": 1}, "mean_difference": 0.102, "mean_absolute_difference_as_percent_of_the_mean_size": 6.1, "mean_absolute_difference_in_changes_between_members_as_percent_of_their_mean_size": 2.0}, "RPBE against r²SCAN+rVV10": {"on_each_member's_sign": {"agree": 5, "disagree": 0}, "on_each_pair's_order": {"agree": 7, "disagree": 1, "too_close_to_tell": 2}, "mean_difference": 0.942, "mean_absolute_difference_as_percent_of_the_mean_size": 56.6, "mean_absolute_difference_in_changes_between_members_as_percent_of_their_mean_size": 82.7}}}, {"quantity": "the energy for the atom to leave with its ligands, in eV", "methods_and_checks": ["A model of a step in thermal atomic layer etching. Materials and reagents are varied systematically, so this pair needn't be a known or workable etch. Each value is the energy of its equation's right side less the left, so a large positive one is a very unfavourable step. What isn't in square brackets is a gas. Each gas is the one written molecule, though some would condense or form dimers, as those of Al and Ga do strongly. Plane-wave PAW DFT, with no zero-point terms. Learned potentials proposed the structures, r²SCAN+rVV10 converged them, and any other method is a single point on those. RPBE has no dispersion term, so can put a state that dispersion binds, as it does a large adsorbed molecule, far too high. This sort of step hasn't been checked against measurements on surfaces. With two or more ligands on the atom, one search alone can miss a far lower form. "], "members": [{"member": "amorphous AlF₃", "note": "[Al with 1 PMe₃] → [vacancy] + AlF₃(PMe₃). With 1 PMe₃, 1 of the surface's own F has gone to a new site, and that state's energy includes this, on which the methods can differ much. By a learned potential, the surface with 1 PMe₃ on its Al atom is metastable by about 0.7 eV. Its own record lists a doubt.", "r²SCAN+rVV10": 4.13, "HSE06-D3(BJ)": 3.72, "rev-vdW-DF2": 3.42, "RPBE": 1.75, "ωB97M-V": 3.97}, {"member": "α-AlF₃(01-12) at its fivefold site", "note": "[Al with 1 PMe₃] → [vacancy] + AlF₃(PMe₃). In r²SCAN+rVV10 the vacancy can heal by 0.7 eV.", "r²SCAN+rVV10": 6.18, "HSE06-D3(BJ)": 5.69, "rev-vdW-DF2": 5.16, "RPBE": 2.79, "ωB97M-V": 6.0}, {"member": "α-AlF₃(01-12) at its sixfold site", "note": "[Al with 1 PMe₃] → [vacancy] + AlF₃(PMe₃). With 1 PMe₃, 1 of the surface's own F has gone to a new site, and that state's energy includes this, on which the methods can differ much. By a learned potential, the surface with 1 PMe₃ on its Al atom is metastable by about 0.5 eV. In r²SCAN+rVV10 the vacancy can heal by 0.8 eV.", "r²SCAN+rVV10": 5.91, "HSE06-D3(BJ)": 5.44, "rev-vdW-DF2": 4.93, "RPBE": 2.7, "ωB97M-V": 5.72}, {"member": "α-AlF₃(01-12) with one added AlF₃ unit", "note": "[Al with 1 PMe₃] → [vacancy] + AlF₃(PMe₃). By a learned potential, the surface with 1 PMe₃ on its Al atom is metastable by about 1.0 eV.", "r²SCAN+rVV10": 2.94, "HSE06-D3(BJ)": 2.7, "rev-vdW-DF2": 2.45, "RPBE": 1.19, "ωB97M-V": 2.81}, {"member": "α-AlF₃(11-20)", "note": "[Al with 1 PMe₃] → [vacancy] + AlF₃(PMe₃). In r²SCAN+rVV10 the vacancy can heal by 0.9 eV.", "r²SCAN+rVV10": 4.4, "HSE06-D3(BJ)": 4.03, "rev-vdW-DF2": 3.58, "RPBE": 1.67, "ωB97M-V": 4.22}], "agreement": {"margin": 0.03, "all methods but RPBE": {"on_each_member's_sign": {"agree": 5, "disagree": 0}, "on_each_pair's_order": {"agree": 10, "disagree": 0}}, "all methods": {"on_each_member's_sign": {"agree": 5, "disagree": 0}, "on_each_pair's_order": {"agree": 9, "disagree": 1}}, "HSE06-D3(BJ) against r²SCAN+rVV10": {"on_each_member's_sign": {"agree": 5, "disagree": 0}, "on_each_pair's_order": {"agree": 10, "disagree": 0}, "mean_difference": -0.396, "mean_absolute_difference_as_percent_of_the_mean_size": 8.4, "mean_absolute_difference_in_changes_between_members_as_percent_of_their_mean_size": 7.3}, "rev-vdW-DF2 against r²SCAN+rVV10": {"on_each_member's_sign": {"agree": 5, "disagree": 0}, "on_each_pair's_order": {"agree": 10, "disagree": 0}, "mean_difference": -0.804, "mean_absolute_difference_as_percent_of_the_mean_size": 17.1, "mean_absolute_difference_in_changes_between_members_as_percent_of_their_mean_size": 16.1}, "ωB97M-V against r²SCAN+rVV10": {"on_each_member's_sign": {"agree": 5, "disagree": 0}, "on_each_pair's_order": {"agree": 10, "disagree": 0}, "mean_difference": -0.168, "mean_absolute_difference_as_percent_of_the_mean_size": 3.6, "mean_absolute_difference_in_changes_between_members_as_percent_of_their_mean_size": 1.7}, "RPBE against r²SCAN+rVV10": {"on_each_member's_sign": {"agree": 5, "disagree": 0}, "on_each_pair's_order": {"agree": 9, "disagree": 1}, "mean_difference": -2.69, "mean_absolute_difference_as_percent_of_the_mean_size": 57.1, "mean_absolute_difference_in_changes_between_members_as_percent_of_their_mean_size": 49.8}}}, {"quantity": "the energy of the whole removal from this site, in eV", "methods_and_checks": ["A model of a step in thermal atomic layer etching. Materials and reagents are varied systematically, so this pair needn't be a known or workable etch. Each value is the energy of its equation's right side less the left, so a large positive one is a very unfavourable step. What isn't in square brackets is a gas. Each gas is the one written molecule, though some would condense or form dimers, as those of Al and Ga do strongly. Plane-wave PAW DFT, with no zero-point terms. Learned potentials proposed the structures, r²SCAN+rVV10 converged them, and any other method is a single point on those. RPBE has no dispersion term, so can put a state that dispersion binds, as it does a large adsorbed molecule, far too high. This sort of step hasn't been checked against measurements on surfaces. With two or more ligands on the atom, one search alone can miss a far lower form. "], "members": [{"member": "amorphous AlF₃", "note": "[surface] + PMe₃ → [vacancy] + AlF₃(PMe₃). Its own record lists a doubt.", "r²SCAN+rVV10": 2.71, "HSE06-D3(BJ)": 2.26, "rev-vdW-DF2": 2.18, "RPBE": 1.12, "ωB97M-V": 2.67}, {"member": "α-AlF₃(01-12) at its fivefold site", "note": "[surface] + PMe₃ → [vacancy] + AlF₃(PMe₃). In r²SCAN+rVV10 the vacancy can heal by 0.7 eV.", "r²SCAN+rVV10": 4.02, "HSE06-D3(BJ)": 3.56, "rev-vdW-DF2": 3.25, "RPBE": 1.93, "ωB97M-V": 3.93}, {"member": "α-AlF₃(01-12) at its sixfold site", "note": "[surface] + PMe₃ → [vacancy] + AlF₃(PMe₃). In r²SCAN+rVV10 the vacancy can heal by 0.8 eV.", "r²SCAN+rVV10": 4.08, "HSE06-D3(BJ)": 3.63, "rev-vdW-DF2": 3.31, "RPBE": 2.01, "ωB97M-V": 3.99}, {"member": "α-AlF₃(01-12) with one added AlF₃ unit", "note": "[surface] + PMe₃ → [vacancy] + AlF₃(PMe₃).", "r²SCAN+rVV10": 1.83, "HSE06-D3(BJ)": 1.52, "rev-vdW-DF2": 1.35, "RPBE": 0.5, "ωB97M-V": 1.79}, {"member": "α-AlF₃(11-20)", "note": "[surface] + PMe₃ → [vacancy] + AlF₃(PMe₃). In r²SCAN+rVV10 the vacancy can heal by 0.9 eV.", "r²SCAN+rVV10": 2.6, "HSE06-D3(BJ)": 2.24, "rev-vdW-DF2": 2.02, "RPBE": 0.92, "ωB97M-V": 2.53}], "agreement": {"margin": 0.03, "all methods but RPBE": {"on_each_member's_sign": {"agree": 5, "disagree": 0}, "on_each_pair's_order": {"agree": 9, "disagree": 0, "too_close_to_tell": 1}}, "all methods": {"on_each_member's_sign": {"agree": 5, "disagree": 0}, "on_each_pair's_order": {"agree": 9, "disagree": 0, "too_close_to_tell": 1}}, "HSE06-D3(BJ) against r²SCAN+rVV10": {"on_each_member's_sign": {"agree": 5, "disagree": 0}, "on_each_pair's_order": {"agree": 9, "disagree": 0, "too_close_to_tell": 1}, "mean_difference": -0.406, "mean_absolute_difference_as_percent_of_the_mean_size": 13.3, "mean_absolute_difference_in_changes_between_members_as_percent_of_their_mean_size": 6.6}, "rev-vdW-DF2 against r²SCAN+rVV10": {"on_each_member's_sign": {"agree": 5, "disagree": 0}, "on_each_pair's_order": {"agree": 10, "disagree": 0}, "mean_difference": -0.626, "mean_absolute_difference_as_percent_of_the_mean_size": 20.5, "mean_absolute_difference_in_changes_between_members_as_percent_of_their_mean_size": 13.9}, "ωB97M-V against r²SCAN+rVV10": {"on_each_member's_sign": {"agree": 5, "disagree": 0}, "on_each_pair's_order": {"agree": 10, "disagree": 0}, "mean_difference": -0.066, "mean_absolute_difference_as_percent_of_the_mean_size": 2.2, "mean_absolute_difference_in_changes_between_members_as_percent_of_their_mean_size": 2.5}, "RPBE against r²SCAN+rVV10": {"on_each_member's_sign": {"agree": 5, "disagree": 0}, "on_each_pair's_order": {"agree": 10, "disagree": 0}, "mean_difference": -1.75, "mean_absolute_difference_as_percent_of_the_mean_size": 57.5, "mean_absolute_difference_in_changes_between_members_as_percent_of_their_mean_size": 33.8}}}]}